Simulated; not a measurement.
{"material": "amorphous Si₇₈Sc₂₂ oxynitride with 9% N", "family": "silicate, aluminate and oxynitride glasses", "design": {"Al": 0, "Mg": 0, "Sr": 0, "La": 0, "Y": 0, "Sc": 22, "Ta": 0, "Ti": 0, "nitrogen": 9}, "nominal_atomic_percent": {"Si": 27.77, "Sc": 7.83, "O": 58.6, "N": 5.8}, "method": "One small cell of this glass, which a learned potential quenched from the melt. r²SCAN in the DFT code relaxed the atoms without spin, in a cell whose volume the potential had set, and HSE06 was run on the result. A gap lies between a cell's highest filled and lowest empty levels at Γ, so tail and defect states count. The formation energy is from the elements' crystals and O₂ and N₂ molecules, with no correction. The quench is many orders of magnitude faster than any real melt's, and the glass has no hydrogen or pores, so a deposited film may be denser or lighter. This composition may crystallise, unmix or lose nitrogen when it is really melted.", "check_against_measurements": "None of these values has been checked against measurements.", "atoms_in_the_cell": {"N": 5, "O": 47, "Sc": 7, "Si": 22}, "shows_crystalline_order": false, "formation_energy_ev_per_atom": -2.841, "r2scan_gap_ev": 3.027, "hse06_gap_ev": 4.312, "relaxation": {"converged": true, "steps": 7, "energy_change_ev": -0.145, "largest_force_left_ev_per_angstrom": 0.056}, "structure_from_the_learned_potential": {"cubic_cell_side_angstrom": 10.391, "positions_angstrom": {"N": [[6.974, 10.117, 0.468], [6.298, 8.287, 4.547], [8.199, 1.126, 8.608], [2.609, 2.795, 5.711], [2.261, 10.326, 6.214]], "O": [[3.355, 1.258, 2.653], [7.667, 7.03, 2.592], [6.017, 7.805, 0.34], [3.986, 7.602, 6.076], [10.191, 6.667, 1.865], [10.142, 2.821, 9.962], [1.345, 7.817, 5.485], [5.183, 6.304, 2.586], [7.295, 3.04, 4.763], [10.249, 5.672, 5.419], [9.917, 10.053, 1.474], [7.817, 2.301, 0.727], [3.599, 1.426, 7.945], [6.326, 4.958, 9.593], [4.871, 4.079, 4.711], [2.12, 6.528, 7.642], [1.201, 0.461, 9.815], [0.708, 8.322, 10.318], [2.791, 3.778, 3.136], [8.993, 1.532, 3.268], [2.054, 4.112, 8.302], [9.039, 7.828, 5.041], [2.089, 9.583, 1.61], [0.232, 2.31, 7.659], [9.018, 4.056, 3.01], [4.699, 9.496, 1.886], [7.946, 8.878, 8.326], [8.355, 9.523, 3.332], [3.058, 9.256, 3.916], [6.289, 4.378, 6.875], [9.91, 2.972, 5.284], [8.446, 3.841, 8.242], [3.499, 5.912, 9.886], [5.902, 10.323, 7.575], [4.433, 9.839, 9.667], [0.844, 5.773, 9.869], [0.448, 9.932, 4.049], [6.984, 5.622, 4.539], [2.611, 5.379, 5.286], [7.948, 10.065, 5.99], [2.736, 2.867, 0.572], [9.983, 7.455, 7.526], [4.633, 0.921, 5.488], [8.928, 7.163, 10.028], [7.685, 6.295, 7.817], [5.726, 1.718, 9.511], [0.883, 2.094, 2.236]], "Sc": [[4.737, 9.33, 5.477], [7.976, 8.456, 1.157], [9.56, 2.777, 1.458], [9.192, 5.994, 3.492], [5.173, 5.953, 0.511], [0.911, 3.755, 6.409], [1.741, 2.309, 9.32]], "Si": [[0.085, 6.897, 0.31], [8.8, 2.904, 4.194], [1.744, 9.494, 4.945], [7.125, 4.804, 8.221], [10.207, 7.166, 5.97], [2.674, 6.758, 6.162], [7.571, 10.273, 7.587], [6.351, 4.27, 5.266], [3.231, 1.307, 6.221], [0.925, 9.787, 0.535], [2.225, 5.568, 8.991], [7.194, 1.234, 10.12], [9.3, 2.482, 8.577], [5.47, 9.346, 0.452], [3.273, 3.939, 4.687], [2.438, 2.539, 2.113], [4.856, 0.664, 8.651], [9.672, 0.064, 3.061], [8.614, 7.435, 8.414], [7.82, 8.951, 4.783], [6.32, 6.846, 3.567], [3.33, 10.061, 2.48]]}}, "structure_relaxed_by_dft": {"cubic_cell_side_angstrom": 10.391, "positions_angstrom": {"N": [[6.972, 10.118, 0.487], [6.305, 8.296, 4.523], [8.202, 1.122, 8.632], [2.609, 2.763, 5.726], [2.339, 10.265, 6.258]], "O": [[3.351, 1.242, 2.639], [7.654, 7.04, 2.592], [6.027, 7.797, 0.364], [3.992, 7.548, 6.006], [10.165, 6.694, 1.84], [10.169, 2.844, 9.954], [1.344, 7.819, 5.478], [5.166, 6.298, 2.576], [7.318, 3.058, 4.791], [10.224, 5.678, 5.4], [9.922, 10.058, 1.483], [7.84, 2.322, 0.71], [3.624, 1.426, 7.958], [6.316, 4.937, 9.601], [4.863, 4.07, 4.698], [2.121, 6.54, 7.626], [1.214, 0.492, 9.848], [0.722, 8.345, 10.295], [2.764, 3.741, 3.143], [8.975, 1.556, 3.251], [2.025, 4.118, 8.308], [9.045, 7.837, 5.012], [2.086, 9.551, 1.624], [0.22, 2.281, 7.646], [9.02, 4.081, 3.008], [4.699, 9.465, 1.896], [7.906, 8.864, 8.291], [8.392, 9.548, 3.334], [3.069, 9.261, 3.927], [6.275, 4.369, 6.88], [9.951, 2.966, 5.237], [8.432, 3.818, 8.257], [3.479, 5.928, 9.884], [5.908, 10.339, 7.594], [4.443, 9.853, 9.688], [0.838, 5.789, 9.867], [0.479, 9.993, 4.078], [6.961, 5.627, 4.537], [2.579, 5.337, 5.294], [7.939, 10.072, 5.987], [2.699, 2.871, 0.583], [9.954, 7.479, 7.499], [4.636, 0.9, 5.499], [8.925, 7.198, 10.007], [7.68, 6.275, 7.82], [5.738, 1.728, 9.545], [0.86, 2.035, 2.246]], "Sc": [[4.712, 9.338, 5.511], [8.004, 8.502, 1.203], [9.581, 2.805, 1.429], [9.181, 6.011, 3.471], [5.158, 5.946, 0.496], [0.908, 3.718, 6.416], [1.787, 2.304, 9.305]], "Si": [[0.079, 6.93, 0.281], [8.81, 2.919, 4.187], [1.765, 9.5, 4.966], [7.114, 4.785, 8.225], [10.204, 7.172, 5.947], [2.677, 6.729, 6.134], [7.57, 10.288, 7.592], [6.341, 4.269, 5.267], [3.247, 1.291, 6.247], [0.94, 9.805, 0.543], [2.216, 5.574, 8.973], [7.204, 1.239, 10.137], [9.312, 2.478, 8.588], [5.471, 9.332, 0.463], [3.262, 3.906, 4.686], [2.41, 2.498, 2.119], [4.872, 0.678, 8.679], [9.713, 0.113, 3.068], [8.591, 7.436, 8.393], [7.818, 8.961, 4.771], [6.296, 6.845, 3.559], [3.328, 10.041, 2.484]]}}, "run_times": ["a learned potential's quench at 7 K/ps in LAMMPS, 4 melts to a run, 4 runs (399 to 401 atoms): 4,049 to 4,135 s each on 4 vCPUs (AMD EPYC).", "a learned potential's quench of 6 small cells in LAMMPS (79 atoms): 189 s on 4 vCPUs (AMD EPYC).", "r²SCAN relaxation, 6 runs (79 to 81 atoms): 19 to 104 s each on 16 vCPUs (AMD EPYC, Intel Xeon).", "r²SCAN single point, 6 runs (79 to 81 atoms): 6 to 16 s each on 16 vCPUs (AMD EPYC, Intel Xeon).", "HSE06 single point, 6 runs (79 to 81 atoms): 16 to 50 s each on 16 vCPUs (AMD EPYC, Intel Xeon)."]}